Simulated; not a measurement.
{"material": "amorphous Si₅₁Y₃₉Ti₁₀ oxynitride with 37% N", "family": "silicate, aluminate and oxynitride glasses", "design": {"Al": 0, "Mg": 0, "Sr": 0, "La": 0, "Y": 39, "Sc": 0, "Ta": 0, "Ti": 10, "nitrogen": 37}, "nominal_atomic_percent": {"Si": 20.21, "Y": 15.46, "Ti": 3.96, "O": 38.03, "N": 22.34}, "method": "One small cell of this glass, which a learned potential quenched from the melt. r²SCAN in the DFT code relaxed the atoms without spin, in a cell whose volume the potential had set, and HSE06 was run on the result. A gap lies between a cell's highest filled and lowest empty levels at Γ, so tail and defect states count. The formation energy is from the elements' crystals and O₂ and N₂ molecules, with no correction. The quench is many orders of magnitude faster than any real melt's, and the glass has no hydrogen or pores, so a deposited film may be denser or lighter. This composition may crystallise, unmix or lose nitrogen when it is really melted.", "check_against_measurements": "None of these values has been checked against measurements.", "atoms_in_the_cell": {"N": 19, "O": 31, "Si": 17, "Ti": 3, "Y": 13}, "shows_crystalline_order": false, "formation_energy_ev_per_atom": -2.53, "r2scan_gap_ev": 2.534, "hse06_gap_ev": 3.645, "relaxation": {"converged": true, "steps": 11, "energy_change_ev": -0.243, "largest_force_left_ev_per_angstrom": 0.052}, "structure_from_the_learned_potential": {"cubic_cell_side_angstrom": 10.266, "positions_angstrom": {"N": [[7.614, 8.851, 9.548], [8.266, 10.222, 6.721], [1.697, 8.662, 8.693], [4.123, 8.477, 6.435], [2.102, 6.486, 6.491], [1.678, 2.059, 3.607], [3.971, 0.739, 9.005], [6.656, 2.478, 2.399], [6.112, 2.512, 9.871], [2.418, 9.897, 0.891], [5.93, 10.246, 5.209], [9.047, 3.084, 0.66], [0.145, 0.929, 9.643], [6.786, 5.952, 0.827], [5.687, 5.89, 3.511], [10.162, 3.604, 8.462], [4.67, 4.254, 1.306], [7.495, 5.006, 8.062], [0.023, 6.012, 4.522]], "O": [[0.179, 0.448, 5.022], [6.903, 8.495, 2.214], [4.284, 3.387, 8.196], [4.091, 2.95, 4.111], [9.389, 5.954, 9.731], [3.188, 0.664, 5.275], [5.12, 9.58, 0.78], [4.266, 1.569, 1.483], [1.141, 5.602, 1.731], [1.671, 3.189, 0.139], [7.266, 2.36, 5.433], [2.31, 3.066, 6.165], [10.182, 8.283, 6.211], [2.999, 6.062, 9.06], [4.334, 6.934, 1.31], [2.587, 5.494, 3.708], [9.007, 6.926, 2.093], [5.449, 5.263, 6.254], [6.212, 1.228, 7.631], [7.896, 0.642, 1.19], [9.288, 1.567, 3.017], [5.36, 7.396, 8.936], [7.183, 7.252, 6.288], [9.841, 6.044, 7.275], [1.468, 7.881, 2.992], [4.098, 9.147, 3.749], [7.918, 5.049, 5.318], [8.595, 4.521, 3.007], [9.89, 3.236, 4.983], [8.698, 9.035, 4.152], [0.205, 8.66, 0.355]], "Si": [[3.889, 0.315, 0.324], [7.0, 5.643, 6.603], [0.1, 1.891, 4.197], [2.85, 2.278, 4.903], [1.206, 9.877, 9.906], [9.27, 4.617, 4.465], [0.177, 2.686, 9.911], [1.218, 6.274, 3.237], [5.353, 5.757, 1.862], [8.258, 2.15, 1.843], [0.501, 6.701, 6.062], [9.161, 4.943, 8.405], [4.336, 9.731, 5.307], [5.016, 1.982, 8.657], [9.332, 9.583, 5.553], [5.497, 2.761, 1.159], [6.973, 0.969, 6.118]], "Ti": [[6.248, 8.032, 0.289], [8.596, 5.413, 1.174], [2.95, 7.594, 7.804]], "Y": [[6.109, 3.729, 4.269], [7.586, 7.063, 3.841], [5.933, 0.089, 2.769], [2.282, 7.314, 0.617], [8.999, 9.129, 1.865], [8.03, 1.028, 9.252], [2.57, 3.704, 2.11], [6.204, 8.82, 7.479], [2.154, 4.167, 7.972], [2.164, 9.971, 3.198], [5.448, 5.059, 9.221], [4.041, 6.526, 4.98], [9.555, 7.993, 8.654]]}}, "structure_relaxed_by_dft": {"cubic_cell_side_angstrom": 10.266, "positions_angstrom": {"N": [[7.603, 8.869, 9.511], [8.244, 10.229, 6.73], [1.727, 8.663, 8.712], [4.147, 8.476, 6.464], [2.082, 6.551, 6.429], [1.682, 2.034, 3.583], [3.977, 0.748, 9.023], [6.694, 2.454, 2.41], [6.155, 2.487, 9.875], [2.439, 9.882, 0.884], [5.928, 10.263, 5.193], [9.087, 3.133, 0.715], [0.156, 0.949, 9.696], [6.777, 5.974, 0.823], [5.689, 5.9, 3.514], [10.14, 3.57, 8.479], [4.691, 4.222, 1.328], [7.49, 5.029, 8.072], [10.239, 6.044, 4.521]], "O": [[0.168, 0.476, 5.07], [6.962, 8.494, 2.207], [4.312, 3.371, 8.199], [4.065, 2.979, 4.141], [9.386, 5.94, 9.732], [3.199, 0.632, 5.199], [5.134, 9.526, 0.785], [4.331, 1.518, 1.506], [1.107, 5.609, 1.748], [1.694, 3.208, 0.119], [7.275, 2.371, 5.448], [2.281, 2.993, 6.178], [10.143, 8.3, 6.257], [3.003, 6.04, 9.005], [4.291, 6.876, 1.297], [2.552, 5.573, 3.706], [9.038, 6.932, 2.061], [5.433, 5.319, 6.311], [6.204, 1.227, 7.624], [7.92, 0.639, 1.162], [9.303, 1.502, 3.006], [5.349, 7.422, 8.983], [7.216, 7.259, 6.267], [9.845, 6.028, 7.279], [1.351, 7.937, 3.007], [4.101, 9.033, 3.782], [7.888, 5.019, 5.338], [8.508, 4.607, 3.007], [9.896, 3.257, 4.899], [8.722, 9.04, 4.167], [0.198, 8.658, 0.324]], "Si": [[3.924, 0.295, 0.327], [6.998, 5.661, 6.613], [0.109, 1.876, 4.183], [2.831, 2.252, 4.896], [1.204, 9.89, 9.921], [9.226, 4.641, 4.454], [0.183, 2.697, 9.949], [1.177, 6.32, 3.231], [5.335, 5.75, 1.871], [8.287, 2.131, 1.829], [0.466, 6.721, 6.065], [9.156, 4.919, 8.403], [4.352, 9.698, 5.308], [5.035, 1.971, 8.669], [9.319, 9.603, 5.573], [5.537, 2.738, 1.165], [6.966, 0.981, 6.121]], "Ti": [[6.28, 8.029, 0.264], [8.581, 5.441, 1.167], [2.914, 7.601, 7.775]], "Y": [[6.093, 3.718, 4.255], [7.602, 7.066, 3.84], [5.969, 0.081, 2.736], [2.291, 7.265, 0.552], [9.047, 9.153, 1.889], [8.033, 1.079, 9.225], [2.56, 3.737, 2.103], [6.204, 8.815, 7.487], [2.166, 4.071, 8.015], [2.215, 9.944, 3.181], [5.419, 5.071, 9.196], [4.042, 6.571, 4.964], [9.534, 7.985, 8.665]]}}, "run_times": ["a learned potential's quench at 7 K/ps in LAMMPS, 4 melts to a run, 4 runs (399 to 401 atoms): 3,948 to 4,021 s each on 4 vCPUs (AMD EPYC).", "a learned potential's quench of 6 small cells in LAMMPS (81 atoms): 210 s on 4 vCPUs (AMD EPYC).", "r²SCAN relaxation, 6 runs (78 to 83 atoms): 50 to 83 s each on 16 vCPUs (Intel Xeon).", "r²SCAN single point, 6 runs (78 to 83 atoms): 6 to 14 s each on 16 vCPUs (Intel Xeon).", "HSE06 single point, 6 runs (78 to 83 atoms): 15 to 43 s each on 16 vCPUs (Intel Xeon)."]}